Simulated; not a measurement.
{"formula": "Cs2NaIrH6", "space_group": "P-3m1", "property": "orbital make-up of the electronic states", "method": {"name": "r²SCAN, with Löwdin's projections of the states", "program": "our DFT code", "known_error": "In our tests on 61 crystals, our DFT code and VASP agreed within 0.05 eV on a centre and 1 point on a share nine times in ten, but another choice of orbitals often changes a share by 10 to 60% of itself, and typically moves a centre by 0.1 eV, or by 0.3 for an early metal's d and 0.7 for a metal's p."}, "notes": ["Our DFT code projects the states on free atoms' orbitals, made orthogonal by Löwdin's method, and our own script averages over energy, so counts and shares are approximate.", "A shell's centre is the mean energy of the middle 80% of its filled states, over all its element's atoms, and its marks are the means around their 10% and 90% points. Its count includes its share of the bonds, so a formally empty shell has one too.", "Energies are from the valence-band top, and states are counted down to −12 eV, or −17 for Cs 5p. A shell may have gaps between its marks, so its centre is a mean and needn't be a level. Weight in a distant band can pull a mark far out, and the centre too.", "The shares of the highest filled and the lowest empty state are means over any states that are degenerate with them. Those within 0.3 eV can differ, since a flatter band nearby can outweigh that state.", "The empty d shell of Cs isn't projected on, so the other atoms' shares take in part of that weight.", "These states are calculated without spin–orbit coupling, which would split Cs 5p and Ir 5d.", "The remaining notes are on the crystal's structure and ground state.", "The gap in r²SCAN is typically 20 to 30% too narrow, by our tests.", "With spin–orbit coupling a gap in r²SCAN is usually too narrow, so it needn't be nearer the real one than the gap without."], "caution": "Some of these results are doubtful; see the notes after them.", "values": {"filled_shells": {"Cs 5p": {"electrons_per_atom": 6.0, "centre_eV": -8.09, "lower_mark_eV": -8.4, "upper_mark_eV": -7.7}, "Ir 5d": {"electrons_per_atom": 8.2, "centre_eV": -1.03, "lower_mark_eV": -3.9, "upper_mark_eV": 0.0}, "H 1s": {"electrons_per_atom": 1.3, "centre_eV": -2.25, "lower_mark_eV": -5.0, "upper_mark_eV": -1.1}}, "shares_within_0.3_eV_of_the_valence_band_top_percent": {"Ir 5d": 96, "H 1s": 1, "the rest": 3}, "shares_within_0.3_eV_of_the_conduction_band_bottom_percent": {"H 1s": 10, "Ir 5d": 8, "the rest": 82}, "shares_of_the_highest_filled_state_percent": {"Ir 5d": 98, "the rest": 2}, "shares_of_the_lowest_empty_state_percent": {"H 1s": 3, "the rest": 97}}, "structure": {"cell": {"a": 6.338, "c": 5.601}, "sites": [["Cs", "2d", "1/3", "2/3", 0.2954], ["Na", "1a", 0, 0, 0], ["Ir", "1b", 0, 0, 0.5], ["H", "6i", 0.1269, 0.8731, 0.6694]], "relaxed_in": "r²SCAN", "starting_structure": "a guess, made by putting other elements into another crystal's structure, and relaxing or resizing it with learned potentials"}, "ground_state": {"method": "r²SCAN", "program": "our DFT code", "energy_above_hull_meV_per_atom": 0, "magnetic_order": "none"}, "notes_on_the_results": {"notes": ["The highest energy at which Cs 5p holds most of the states is −7.76 eV, and the next band begins 2.30 eV above that.", "The rest of the states lies in shells that aren't named, such as most elements' outer s, or in no orbital, as between the atoms. At the conduction-band bottom it is so large that the named shells are a poor description. Most metals' empty p shells aren't projected on, so their neighbours' counts and shares take in part of that weight."]}, "run_times": {"this_property": ["Our DFT code, r²SCAN single point with density of states (10 atoms, 5×5×5 k-mesh, 10×10×10 k-mesh for the density of states): 10 s on 16 vCPUs (Intel Xeon)."]}}